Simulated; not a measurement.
{"material": "amorphous Ge₁₈Si₁₇Te₆₅", "family": "chalcogenide glasses", "design": {"Ge": 18, "As": 0, "Sb": 0, "Si": 17, "Ga": 0, "chalcogens": {"Te": 100}}, "nominal_atomic_percent": {"Ge": 18, "Si": 17, "Te": 65.0}, "method": "One small cell of this glass, which a learned potential quenched from the melt. r²SCAN-D3 in the DFT code relaxed the atoms without spin, in a cell whose volume the potential had set, and HSE06 was run on the result. A gap lies between a cell's highest filled and lowest empty levels at Γ. The gap without tail states leaves about four orbitals per hundred atoms out of each band. The formation energy is from the elements' crystals, with no correction. The quench is many orders of magnitude faster than any real melt's, and the glass has no hydrogen or pores, so a deposited film may be denser or lighter. This composition may crystallise or unmix when it is really melted. In tests r²SCAN-D3 lowered the potential's resting cells by 20 to 75 meV/atom, so the potential's structures are approximate.", "check_against_measurements": "None of these values has been checked against measurements.", "atoms_in_the_cell": {"Ge": 14, "Si": 14, "Te": 52}, "shows_crystalline_order": false, "formation_energy_ev_per_atom": 0.047, "r2scan_gap_ev": 0.129, "r2scan_gap_without_tail_states_ev": 1.146, "hse06_gap_ev": 0.249, "hse06_gap_without_tail_states_ev": 1.496, "relaxation": {"converged": true, "steps": 14, "energy_change_ev": -1.927, "largest_force_left_ev_per_angstrom": 0.047}, "structure_from_the_learned_potential": {"cubic_cell_side_angstrom": 14.148, "positions_angstrom": {"Ge": [[13.635, 10.96, 11.253], [1.997, 10.743, 4.731], [0.516, 3.997, 8.085], [0.533, 0.876, 10.639], [5.53, 12.026, 2.328], [12.704, 0.069, 2.351], [8.94, 13.507, 3.833], [2.551, 14.135, 3.285], [2.288, 8.277, 4.87], [6.649, 0.819, 11.646], [10.421, 5.65, 11.679], [3.72, 8.389, 9.8], [11.016, 4.476, 4.782], [10.764, 3.954, 1.01]], "Si": [[9.071, 3.046, 13.527], [2.967, 7.018, 7.915], [9.265, 10.258, 3.088], [11.271, 3.695, 10.572], [1.017, 2.697, 1.013], [0.79, 3.311, 3.245], [1.201, 13.143, 7.749], [5.821, 11.108, 11.451], [10.35, 3.711, 8.432], [8.463, 2.301, 8.128], [6.255, 9.017, 12.442], [7.137, 0.382, 5.098], [2.982, 5.708, 1.828], [9.802, 5.961, 7.944]], "Te": [[4.85, 10.686, 9.168], [7.418, 5.837, 7.32], [8.349, 12.143, 1.575], [8.034, 5.114, 12.576], [13.766, 8.478, 10.478], [9.148, 14.02, 8.023], [10.452, 1.335, 3.127], [13.781, 3.827, 10.697], [13.277, 5.166, 3.39], [12.004, 2.757, 6.794], [2.583, 11.565, 2.323], [1.515, 12.221, 10.112], [13.574, 11.045, 4.592], [0.743, 7.443, 6.809], [6.593, 2.719, 9.743], [13.057, 12.634, 6.893], [11.138, 6.873, 6.046], [11.87, 6.012, 13.764], [9.168, 5.739, 2.533], [11.718, 11.594, 0.643], [7.826, 12.614, 11.308], [3.162, 12.461, 6.311], [5.401, 0.496, 3.264], [5.317, 6.444, 1.211], [0.155, 1.242, 4.51], [7.452, 8.641, 3.704], [4.507, 7.349, 5.942], [8.516, 8.989, 13.29], [10.289, 1.682, 11.736], [0.1, 11.147, 13.795], [11.364, 12.017, 10.749], [6.768, 4.449, 2.861], [1.857, 4.719, 13.916], [12.986, 1.796, 0.182], [5.74, 7.108, 10.856], [1.762, 1.435, 8.271], [7.156, 1.565, 14.144], [4.556, 9.15, 0.179], [7.608, 2.822, 5.76], [12.25, 0.174, 9.422], [3.099, 4.734, 8.891], [3.119, 4.105, 3.795], [11.204, 9.131, 1.955], [4.185, 12.14, 13.09], [2.629, 0.841, 0.716], [10.029, 11.533, 5.128], [10.136, 7.538, 9.911], [6.538, 13.328, 7.209], [5.828, 10.701, 4.65], [1.583, 7.743, 2.374], [4.089, 0.376, 11.554], [2.005, 8.256, 11.793]]}}, "structure_relaxed_by_dft": {"cubic_cell_side_angstrom": 14.148, "positions_angstrom": {"Ge": [[13.666, 10.849, 11.183], [2.065, 10.938, 4.702], [0.438, 3.948, 7.867], [0.456, 0.911, 10.793], [5.428, 11.475, 1.867], [12.796, 0.086, 2.465], [8.812, 13.386, 3.518], [2.746, 0.331, 3.284], [2.596, 8.558, 5.029], [6.663, 0.706, 11.593], [10.247, 5.518, 11.672], [3.829, 8.288, 9.829], [11.34, 4.825, 4.968], [10.813, 3.708, 0.771]], "Si": [[8.945, 2.94, 13.538], [3.078, 7.013, 7.916], [9.514, 10.158, 2.922], [11.103, 3.617, 10.444], [1.022, 3.076, 1.145], [0.751, 3.594, 3.382], [1.049, 13.145, 7.763], [5.679, 11.081, 11.483], [10.094, 3.672, 8.342], [8.219, 2.265, 8.131], [6.279, 9.088, 12.606], [7.133, 0.289, 4.981], [3.077, 5.898, 1.981], [9.413, 5.923, 8.064]], "Te": [[4.874, 10.579, 9.168], [7.013, 5.544, 7.626], [8.431, 11.789, 1.247], [8.011, 5.158, 12.959], [13.66, 8.286, 10.567], [9.105, 14.045, 7.938], [10.391, 1.227, 2.931], [13.626, 3.973, 10.475], [13.417, 5.649, 3.619], [11.426, 2.682, 6.421], [2.534, 11.91, 2.331], [1.483, 12.271, 10.133], [13.632, 10.889, 4.603], [0.963, 8.056, 7.004], [6.602, 2.806, 9.987], [12.961, 12.589, 6.79], [10.943, 6.968, 6.344], [11.962, 5.73, 13.599], [9.64, 5.173, 2.81], [11.843, 11.372, 0.23], [7.758, 12.488, 11.302], [3.047, 12.715, 6.303], [5.521, 0.083, 3.062], [5.459, 6.59, 1.507], [0.043, 1.493, 4.525], [7.803, 8.417, 3.533], [4.748, 7.489, 6.048], [8.609, 9.152, 13.386], [10.237, 1.654, 11.784], [0.336, 11.025, 13.665], [11.458, 12.244, 11.055], [7.174, 4.048, 2.677], [1.783, 5.126, 14.061], [12.967, 2.01, 0.45], [5.771, 7.108, 11.115], [1.697, 1.416, 8.381], [7.053, 1.423, 14.134], [4.555, 9.1, 0.382], [7.203, 2.765, 5.841], [12.378, 0.15, 9.414], [2.894, 4.695, 8.836], [3.152, 4.229, 3.903], [11.505, 9.08, 1.814], [4.025, 12.335, 12.977], [2.544, 1.172, 0.686], [10.018, 11.55, 4.947], [9.872, 7.507, 10.057], [6.665, 13.106, 7.083], [6.009, 10.362, 4.229], [1.711, 7.931, 2.61], [4.128, 0.367, 11.295], [2.018, 8.209, 11.724]]}}, "run_times": ["a learned potential's quench at 0.5 K/ps in LAMMPS, 4 melts to a run, 4 runs (400 atoms): 6,172 to 6,231 s each on 4 vCPUs (AMD EPYC).", "a learned potential's quench of 6 small cells in LAMMPS (80 atoms): 215 s on 4 vCPUs (AMD EPYC).", "r²SCAN-D3 relaxation, 6 runs (78 to 82 atoms): 133 to 481 s each on 16 vCPUs (AMD EPYC, Intel Xeon).", "r²SCAN-D3 single point, 6 runs (78 to 82 atoms): 9 to 24 s each on 16 vCPUs (AMD EPYC, Intel Xeon).", "HSE06 single point, 6 runs (78 to 82 atoms): 29 to 47 s each on 16 vCPUs (AMD EPYC, Intel Xeon)."]}